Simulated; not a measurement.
{"material": "R3m InGaZnO₄(11-20) on Fm-3m PbS(111)", "family": "junctions of semiconductors and insulators", "design": {"substrate": "PbS", "film": "InGaZnO4", "fit": 1}, "method": "One abrupt interface between two stoichiometric slabs in vacuum, at 0 K, with the film strained to the substrate. Indices are on the axes of each space group's standard setting. Each crystal was relaxed beforehand in r²SCAN+rVV10 in VASP. The learned potential PET-MAD ranked its faces and endings, and with D3 chose the arrangement, and but for magnetic metals and some other magnets set the film's thinning and inner displacements and each slab's far face, which DFT holds as they are. r²SCAN+rVV10 in our DFT code (PAW, 480 eV, dipole correction) relaxed up to 6 Å on each side of the interface, and the same atoms of each slab alone, for up to three pairs of endings. The values are those of the pair with the highest work of separation less the cost of its two cuts, which is the potential's less what the bare slabs gain in DFT. Band edges are those of the unstrained bulk crystals in HSE06, plus any spin–orbit shift, lined up by the atoms' potentials in each slab's middle, and followed to the interface along any field there. The spin–orbit shifts of PbS are HSE06's own, on that build. They're how far the whole zone's edges move, against the mean potential, when the coupling is turned on. The spin–orbit shifts of InGaZnO₄ are from r²SCAN in VASP.", "check_against_measurements": {"summary": "The valence offsets were compared with published measurements on 103 pairs, whatever face was measured, and the conduction offsets on 40, many of them derived from measured gaps. They were 0.91 and 0.93 eV off (root mean square). Half of the valence offsets were within 0.38 eV, but 19 missed by over 1 eV, and the worst by 3.9 eV. Sorted afterwards, those with a face that is said to be made neutral by a partly filled plane, or with a warning of a field, did no better than predicting no change, and those with a gap of over 6 eV were about 1.2 eV off. The work and the dipole are unchecked. About a fifth of the library was added after this comparison: most of its magnets, ordered alloys and semimetals, every crystal of over 24 atoms, and those with Pr, Nd or a noble gas.", "properties": {"valence offset": {"bar": "missed, with a mean error in a change of 0.92 eV, against a bar of 0.35 and 1.76 for predicting no change", "least_change_taken_as_resolved": "0.95 eV"}, "conduction offset": {"bar": "missed, with a mean error in a change of 0.70 eV, against a bar of 0.35 and 1.42 for predicting no change", "least_change_taken_as_resolved": "0.95 eV"}}}, "known_limit": "Our DFT code often warns that a k-mesh, which is shifted off Γ, lacks the crystal's symmetry. For 107 bulk crystals with that warning, the HSE06 gaps were within 0.1 eV of VASP's. Its effect on the slabs is untested.", "warnings": ["InGaZnO₄ is a small ordered cell, which stands for a crystal whose mixed atoms are usually disordered. Its gap and band edges may differ from a random one's by a few tenths of an eV.", "Nothing tests how far the two crystals would react in time, or whether this interface could be grown. Other faces, endings or oxygen contents can give very different values."], "caution": "Some of these results are doubtful; see the notes after them.", "substrate": {"formula": "PbS", "space_group": "Fm-3m", "lattice_lengths_A": [5.944, 5.944, 5.944], "face": "(111)", "cells_in_the_ending": 2, "outer_planes_before_relaxing": "Pb, S₂ at 1.7 Å", "on_the_relaxed_bare_face": "each element's outermost atom lies at a depth of 0.0 Å for Pb and 1.3 Å for S", "hse06_gap_eV": 0.3, "r2scan_rvv10_gap_without_spin_orbit_coupling_eV": 0.59, "spin_orbit_coupling_included": true, "bare_ionisation_energy_eV": 4.01, "bare_electron_affinity_eV": 3.71}, "film": {"formula": "InGaZnO4", "space_group": "R3m", "lattice_lengths_A": [3.31, 3.31, 25.721], "face": "(11-20)", "cells_in_the_ending": 1, "outer_planes_before_relaxing": "InGaZnO₄, InGaZnO₄ at 1.7 Å", "on_the_relaxed_bare_face": "each element's outermost atom lies at a depth of 0.0 Å for O, 0.3 Å for In, 0.3 Å for Ga and 0.3 Å for Zn", "note": "The lattice lengths are the unstrained crystal's, and the bare levels the strained film's.", "hse06_gap_eV": 2.99, "r2scan_rvv10_gap_without_spin_orbit_coupling_eV": 1.71, "spin_orbit_coupling_included": true, "bare_ionisation_energy_eV": 7.16, "bare_electron_affinity_eV": 4.17}, "fit": "2 cells of InGaZnO₄(11-20) on 6 of PbS(111), with [1-10-1] along [01-1], in 91.8 Å² and 238 atoms; the film is strained by −1.8% and −4.9% in the plane and +4.0% along its normal", "values": {"valence_offset_eV": -2.42, "conduction_offset_eV": 0.27, "work_of_separation_J_per_m2": 0.5, "shortest_distance_across_A": 2.32, "interface_dipole_eV": 0.73, "alignment": "straddling (type I), with the lower conduction edge in PbS and the higher valence edge in PbS"}, "standard_errors": {}, "definitions": {"valence_offset_eV": "The film's valence edge less the substrate's.", "conduction_offset_eV": "The film's conduction edge less the substrate's.", "work_of_separation_J_per_m2": "The energy to part the interface into two relaxed slabs, with the film still strained.", "shortest_distance_across_A": "The shortest distance between an atom of the substrate and one of the film.", "interface_dipole_eV": "How far joining raises the film's levels against the substrate's, from where a common vacuum level puts them."}, "search": ["the learned potential PET-MAD, with D3's dispersion, relaxed 32 placings, and has a work of separation of 0.50 J/m² for this one", "PbS(111) is made neutral by a partly filled outer plane, and ends, before relaxing and in 2 cells of its face, in Pb, S₂ at 1.7 Å", "InGaZnO₄ ends, before relaxing and in one cell of its face, in InGaZnO₄, InGaZnO₄ at 1.7 Å"], "other_endings": [], "bonding": "shortest distance across 2.32 Å (O–Pb, the film's atom first); contacts within 1.17 times their covalent radii and 0.7 Å of both atoms' shortest: O–Pb 2.2 per nm² at 2.32–2.46 Å, In–S 2.2 per nm² at 2.54–2.62 Å, Ga–Pb 1.1 per nm² at 2.85 Å", "structure": {"cell_A": [[4.203, 7.28, 0.0], [-8.407, 7.28, 0.0], [0.0, 0.0, 57.6]], "symbols": "Pb S S Pb Pb S S Pb Pb S S Pb Pb S S Pb Pb S S Pb Pb S S Pb Pb S S Pb Pb S S Pb Pb S S Pb Pb S S Pb Pb S S Pb Pb S S Pb Pb S S Pb Pb S S Pb Pb S S Pb Pb S S Pb Pb S S Pb Pb S S Pb Pb S S Pb Pb S S Pb Pb S S Pb Zn In Ga O O O O Zn In Ga O O O O Zn In Ga O O O O Zn In Ga O O O O Zn In Ga O O O O Zn In Ga O O O O Zn In Ga O O O O Zn In Ga O O O O Zn In Ga O O O O Zn In Ga O O O O Zn In Ga O O O O Zn In Ga O O O O Zn In Ga O O O O Zn In Ga O O O O Zn In Ga O O O O Zn In Ga O O O O Zn In Ga O O O O Zn In Ga O O O O Zn In Ga O O O O Zn In Ga O O O O Zn In Ga O O O O Zn In Ga O O O O", "substrate_atoms": 84, "positions_from_the_learned_potential_A": [[-6.3, 6.24, 7.2], [-4.2, 12.32, 8.51], [-2.11, 8.37, 8.72], [-4.21, 7.33, 10.35], [-2.1, 10.92, 10.36], [-6.31, 5.99, 12.12], [-4.2, 9.79, 12.02], [-2.1, 8.49, 13.8], [-4.2, 12.13, 13.8], [-4.2, 7.28, 15.52], [-2.1, 10.92, 15.52], [-4.2, 9.71, 17.23], [-6.3, 6.07, 17.23], [-2.1, 8.49, 18.95], [-4.2, 12.13, 18.95], [-2.1, 10.92, 20.67], [0.0, 0.0, 20.67], [-4.2, 9.71, 22.38], [-6.3, 6.07, 22.38], [-4.2, 12.13, 24.1], [-2.1, 8.49, 24.1], [-2.08, 10.98, 25.72], [-4.2, 14.5, 25.75], [-6.23, 6.09, 27.63], [-4.17, 9.61, 27.79], [-3.78, 11.58, 30.57], [-2.14, 8.29, 29.03], [-1.44, 10.09, 30.92], [2.11, 6.24, 7.2], [0.0, 5.03, 8.51], [-6.31, 8.37, 8.72], [-0.0, 0.05, 10.35], [-6.3, 10.92, 10.36], [2.1, 5.99, 12.12], [0.0, 2.51, 12.02], [-6.3, 8.49, 13.8], [0.0, 4.85, 13.8], [0.0, 0.0, 15.52], [2.1, 3.64, 15.52], [-0.0, 2.43, 17.23], [2.1, 6.07, 17.23], [-6.3, 8.49, 18.95], [0.0, 4.85, 18.95], [2.1, 3.64, 20.67], [-0.0, 7.28, 20.67], [-0.0, 2.43, 22.38], [2.1, 6.07, 22.38], [-0.0, 4.85, 24.1], [-6.3, 8.49, 24.1], [2.07, 3.73, 25.79], [0.14, 7.2, 25.8], [2.06, 6.08, 27.43], [0.03, 2.35, 27.62], [-0.02, 4.84, 29.03], [-6.28, 8.62, 29.33], [-6.3, 10.7, 31.06], [-2.1, 6.24, 7.2], [-4.2, 5.03, 8.51], [2.1, 8.37, 8.72], [-0.0, 7.33, 10.35], [-2.1, 3.64, 10.36], [-2.1, 5.99, 12.12], [0.0, 9.79, 12.02], [2.1, 8.49, 13.8], [-4.2, 4.85, 13.8], [-0.0, 7.28, 15.52], [-2.1, 3.64, 15.52], [-0.0, 9.71, 17.23], [-2.1, 6.07, 17.23], [2.1, 8.49, 18.95], [-4.2, 4.85, 18.95], [-2.1, 3.64, 20.67], [-4.2, 7.28, 20.67], [-0.0, 9.71, 22.38], [-2.1, 6.07, 22.38], [-4.2, 4.85, 24.1], [2.1, 8.49, 24.1], [-2.11, 3.6, 25.68], [-4.38, 7.38, 25.96], [-2.1, 6.02, 27.46], [0.03, 9.65, 27.51], [-4.17, 4.8, 29.05], [2.03, 8.69, 29.34], [-2.02, 3.8, 30.42], [0.33, 5.2, 50.05], [-2.88, 12.06, 50.13], [-6.69, 7.75, 50.12], [-5.45, 6.35, 50.21], [-5.69, 9.25, 50.4], [-3.89, 13.86, 50.39], [1.72, 6.42, 50.29], [-5.91, 10.27, 48.65], [3.15, 6.3, 48.63], [-0.44, 2.41, 48.55], [-7.39, 8.48, 48.49], [0.75, 3.94, 48.66], [-1.7, 11.92, 48.33], [-4.49, 11.62, 48.63], [0.41, 4.78, 46.83], [-3.18, 11.71, 46.82], [-6.77, 7.86, 46.81], [-5.25, 6.71, 46.83], [-5.53, 9.39, 46.87], [-3.86, 13.74, 46.85], [1.82, 6.09, 46.84], [-5.87, 10.25, 45.12], [3.17, 6.3, 45.12], [-0.46, 2.4, 45.12], [-7.41, 8.45, 45.12], [0.78, 3.87, 45.12], [-1.77, 11.95, 45.12], [-4.48, 11.6, 45.12], [0.44, 4.79, 43.4], [-3.13, 11.76, 43.4], [-6.77, 7.86, 43.4], [-5.31, 6.63, 43.4], [-5.52, 9.33, 43.4], [-3.87, 13.77, 43.4], [1.82, 6.14, 43.4], [-5.87, 10.25, 41.68], [3.17, 6.3, 41.68], [-0.46, 2.4, 41.68], [-7.41, 8.45, 41.68], [0.78, 3.87, 41.68], [-1.77, 11.95, 41.68], [-4.48, 11.6, 41.68], [0.44, 4.79, 39.96], [-3.13, 11.76, 39.96], [-6.77, 7.86, 39.96], [-5.31, 6.63, 39.96], [-5.52, 9.33, 39.96], [-3.87, 13.77, 39.96], [1.82, 6.14, 39.96], [-5.87, 10.25, 38.23], [3.17, 6.3, 38.23], [-0.46, 2.4, 38.23], [-7.41, 8.45, 38.23], [0.78, 3.87, 38.23], [-1.77, 11.95, 38.23], [-4.48, 11.6, 38.23], [0.41, 4.79, 36.54], [-3.13, 11.79, 36.51], [-6.75, 7.85, 36.56], [-5.34, 6.59, 36.51], [-5.5, 9.34, 36.52], [-3.88, 13.76, 36.48], [1.81, 6.11, 36.5], [-5.93, 10.23, 34.79], [3.16, 6.31, 34.76], [-0.43, 2.42, 34.82], [-7.33, 8.54, 34.87], [0.74, 3.95, 34.71], [-1.82, 11.97, 34.68], [-4.56, 11.59, 34.72], [0.33, 5.24, 33.34], [-3.26, 11.83, 33.05], [-6.69, 7.76, 33.23], [-5.12, 6.79, 33.12], [-5.75, 9.36, 32.88], [-3.83, 13.86, 33.09], [1.77, 6.39, 33.03], [-3.88, 8.84, 50.05], [1.32, 8.41, 50.13], [-2.49, 4.11, 50.12], [-1.25, 2.7, 50.21], [-1.48, 5.61, 50.4], [0.32, 10.22, 50.39], [-2.49, 10.06, 50.29], [-1.71, 6.63, 48.65], [-1.05, 9.94, 48.63], [-4.64, 6.05, 48.55], [-3.19, 4.84, 48.49], [-3.45, 7.58, 48.66], [2.5, 8.28, 48.33], [-0.29, 7.98, 48.63], [-3.8, 8.42, 46.83], [1.02, 8.07, 46.82], [-2.56, 4.22, 46.81], [-1.05, 3.07, 46.83], [-1.33, 5.75, 46.87], [0.35, 10.1, 46.85], [-2.38, 9.73, 46.84], [-1.66, 6.61, 45.12], [-1.03, 9.94, 45.12], [-4.67, 6.04, 45.12], [-3.21, 4.81, 45.12], [-3.42, 7.51, 45.12], [2.43, 8.31, 45.12], [-0.28, 7.96, 45.12], [-3.77, 8.43, 43.4], [1.07, 8.12, 43.4], [-2.56, 4.22, 43.4], [-1.11, 2.99, 43.4], [-1.32, 5.69, 43.4], [0.33, 10.13, 43.4], [-2.38, 9.78, 43.4], [-1.66, 6.61, 41.68], [-1.03, 9.94, 41.68], [-4.67, 6.04, 41.68], [-3.21, 4.81, 41.68], [-3.42, 7.51, 41.68], [2.43, 8.31, 41.68], [-0.28, 7.96, 41.68], [-3.77, 8.43, 39.96], [1.07, 8.12, 39.96], [-2.56, 4.22, 39.96], [-1.11, 2.99, 39.96], [-1.32, 5.69, 39.96], [0.33, 10.13, 39.96], [-2.38, 9.78, 39.96], [-1.66, 6.61, 38.23], [-1.03, 9.94, 38.23], [-4.67, 6.04, 38.23], [-3.21, 4.81, 38.23], [-3.42, 7.51, 38.23], [2.43, 8.31, 38.23], [-0.28, 7.96, 38.23], [-3.74, 8.47, 36.57], [1.04, 8.1, 36.54], [-2.58, 4.22, 36.56], [-1.07, 3.06, 36.52], [-1.33, 5.73, 36.48], [0.33, 10.1, 36.5], [-2.37, 9.82, 36.48], [-1.65, 6.68, 34.78], [-1.06, 9.97, 34.73], [-4.67, 6.06, 34.79], [-3.3, 4.76, 34.88], [-3.38, 7.54, 34.89], [2.52, 8.29, 35.0], [-0.23, 8.02, 34.68], [-3.92, 8.44, 33.21], [1.37, 8.39, 33.19], [-2.51, 4.14, 33.3], [-1.26, 2.74, 33.15], [-1.48, 5.64, 33.04], [0.3, 10.21, 32.91], [-2.56, 9.76, 33.05]], "relaxed_positions_A": [[-6.3, 6.24, 7.2], [-4.2, 12.32, 8.51], [-2.11, 8.37, 8.72], [-4.21, 7.33, 10.35], [-2.1, 10.92, 10.36], [-6.31, 5.99, 12.12], [-4.2, 9.79, 12.02], [-2.1, 8.49, 13.8], [-4.2, 12.13, 13.8], [-4.2, 7.28, 15.52], [-2.1, 10.92, 15.52], [-4.2, 9.71, 17.23], [-6.3, 6.07, 17.23], [-2.1, 8.49, 18.95], [-4.2, 12.13, 18.95], [-2.1, 10.92, 20.67], [0.0, 0.0, 20.67], [-4.2, 9.71, 22.38], [-6.3, 6.07, 22.38], [-4.2, 12.13, 24.1], [-2.1, 8.49, 24.1], [-2.0, 10.88, 25.82], [-4.2, 14.47, 25.73], [-6.28, 6.19, 27.7], [-4.12, 9.68, 27.9], [-3.8, 11.62, 30.5], [-2.13, 8.26, 29.03], [-1.26, 10.05, 30.91], [2.11, 6.24, 7.2], [0.0, 5.03, 8.51], [-6.31, 8.37, 8.72], [-0.0, 0.05, 10.35], [-6.3, 10.92, 10.36], [2.1, 5.99, 12.12], [0.0, 2.51, 12.02], [-6.3, 8.49, 13.8], [0.0, 4.85, 13.8], [0.0, 0.0, 15.52], [2.1, 3.64, 15.52], [0.0, 2.43, 17.23], [2.1, 6.07, 17.23], [-6.3, 8.49, 18.95], [0.0, 4.85, 18.95], [2.1, 3.64, 20.67], [0.0, 7.28, 20.67], [0.0, 2.43, 22.38], [2.1, 6.07, 22.38], [0.0, 4.85, 24.1], [-6.3, 8.49, 24.1], [1.99, 3.7, 25.94], [0.12, 7.2, 25.81], [2.03, 6.07, 27.44], [0.09, 2.39, 27.59], [-0.03, 4.8, 28.95], [-6.32, 8.64, 29.32], [-6.31, 10.8, 31.06], [-2.1, 6.24, 7.2], [-4.2, 5.03, 8.51], [2.1, 8.37, 8.72], [-0.0, 7.33, 10.35], [-2.1, 3.64, 10.36], [-2.1, 5.99, 12.12], [0.0, 9.79, 12.02], [2.1, 8.49, 13.8], [-4.2, 4.85, 13.8], [0.0, 7.28, 15.52], [-2.1, 3.64, 15.52], [0.0, 9.71, 17.23], [-2.1, 6.07, 17.23], [2.1, 8.49, 18.95], [-4.2, 4.85, 18.95], [-2.1, 3.64, 20.67], [-4.2, 7.28, 20.67], [0.0, 9.71, 22.38], [-2.1, 6.07, 22.38], [-4.2, 4.85, 24.1], [2.1, 8.49, 24.1], [-2.12, 3.6, 25.66], [-4.41, 7.41, 26.01], [-2.15, 6.02, 27.38], [-0.05, 9.66, 27.52], [-4.21, 4.82, 29.01], [1.56, 8.7, 30.26], [-2.06, 4.04, 30.5], [0.36, 5.26, 49.97], [-2.84, 12.11, 50.05], [-6.65, 7.81, 50.05], [-5.41, 6.4, 50.14], [-5.65, 9.3, 50.32], [-3.85, 13.92, 50.32], [1.75, 6.47, 50.22], [-5.88, 10.33, 48.57], [3.19, 6.36, 48.55], [-0.4, 2.47, 48.47], [-7.36, 8.53, 48.41], [0.78, 3.99, 48.58], [-1.67, 11.97, 48.25], [-4.46, 11.68, 48.56], [0.44, 4.84, 46.75], [-3.15, 11.77, 46.74], [-6.73, 7.92, 46.74], [-5.22, 6.77, 46.75], [-5.5, 9.45, 46.8], [-3.82, 13.8, 46.77], [1.85, 6.15, 46.76], [-5.83, 10.31, 45.04], [3.21, 6.36, 45.04], [-0.43, 2.46, 45.04], [-7.38, 8.51, 45.04], [0.82, 3.93, 45.04], [-1.74, 12.01, 45.04], [-4.45, 11.66, 45.04], [0.47, 4.85, 43.32], [-3.1, 11.82, 43.32], [-6.73, 7.92, 43.32], [-5.28, 6.69, 43.32], [-5.49, 9.39, 43.32], [-3.84, 13.83, 43.32], [1.86, 6.2, 43.32], [-5.83, 10.31, 41.6], [3.21, 6.36, 41.6], [-0.43, 2.46, 41.6], [-7.38, 8.51, 41.6], [0.82, 3.93, 41.6], [-1.74, 12.01, 41.6], [-4.45, 11.66, 41.6], [0.47, 4.85, 39.88], [-3.1, 11.82, 39.88], [-6.73, 7.92, 39.88], [-5.28, 6.69, 39.88], [-5.49, 9.39, 39.88], [-3.84, 13.83, 39.88], [1.86, 6.2, 39.88], [-5.83, 10.31, 38.16], [3.21, 6.36, 38.16], [-0.43, 2.46, 38.16], [-7.38, 8.51, 38.16], [0.82, 3.93, 38.16], [-1.74, 12.01, 38.16], [-4.45, 11.66, 38.16], [0.46, 4.86, 36.47], [-3.1, 11.85, 36.41], [-6.73, 7.91, 36.47], [-5.32, 6.65, 36.45], [-5.47, 9.4, 36.44], [-3.85, 13.82, 36.41], [1.86, 6.18, 36.44], [-5.9, 10.3, 34.71], [3.17, 6.36, 34.66], [-0.41, 2.47, 34.73], [-7.31, 8.59, 34.79], [0.78, 4.0, 34.68], [-1.79, 12.03, 34.6], [-4.51, 11.64, 34.65], [0.33, 5.29, 33.3], [-3.22, 11.85, 32.96], [-6.65, 7.81, 33.15], [-5.07, 6.84, 33.05], [-5.72, 9.41, 32.82], [-3.77, 13.89, 33.02], [1.81, 6.36, 32.99], [-3.84, 8.9, 49.97], [1.36, 8.47, 50.05], [-2.45, 4.17, 50.05], [-1.21, 2.76, 50.14], [-1.45, 5.66, 50.32], [0.35, 10.28, 50.32], [-2.45, 10.11, 50.22], [-1.68, 6.69, 48.57], [-1.01, 10.0, 48.55], [-4.61, 6.11, 48.47], [-3.16, 4.89, 48.41], [-3.42, 7.63, 48.58], [2.54, 8.33, 48.25], [-0.25, 8.04, 48.56], [-3.76, 8.48, 46.75], [1.05, 8.13, 46.74], [-2.53, 4.28, 46.74], [-1.01, 3.13, 46.75], [-1.3, 5.81, 46.8], [0.38, 10.16, 46.77], [-2.35, 9.79, 46.76], [-1.63, 6.67, 45.04], [-0.99, 10.0, 45.04], [-4.63, 6.1, 45.04], [-3.18, 4.87, 45.04], [-3.39, 7.57, 45.04], [2.47, 8.37, 45.04], [-0.24, 8.02, 45.04], [-3.73, 8.49, 43.32], [1.11, 8.18, 43.32], [-2.53, 4.28, 43.32], [-1.08, 3.05, 43.32], [-1.29, 5.75, 43.32], [0.36, 10.19, 43.32], [-2.34, 9.84, 43.32], [-1.63, 6.67, 41.6], [-0.99, 10.0, 41.6], [-4.63, 6.1, 41.6], [-3.18, 4.87, 41.6], [-3.39, 7.57, 41.6], [2.47, 8.37, 41.6], [-0.24, 8.02, 41.6], [-3.73, 8.49, 39.88], [1.11, 8.18, 39.88], [-2.53, 4.28, 39.88], [-1.08, 3.05, 39.88], [-1.29, 5.75, 39.88], [0.36, 10.19, 39.88], [-2.34, 9.84, 39.88], [-1.63, 6.67, 38.16], [-0.99, 10.0, 38.16], [-4.63, 6.1, 38.16], [-3.18, 4.87, 38.16], [-3.39, 7.57, 38.16], [2.47, 8.37, 38.16], [-0.24, 8.02, 38.16], [-3.71, 8.55, 36.49], [1.08, 8.16, 36.41], [-2.53, 4.27, 36.5], [-1.04, 3.09, 36.45], [-1.28, 5.78, 36.42], [0.37, 10.15, 36.44], [-2.32, 9.89, 36.41], [-1.61, 6.79, 34.73], [-1.01, 10.01, 34.65], [-4.64, 6.12, 34.73], [-3.27, 4.86, 34.88], [-3.36, 7.6, 34.84], [2.53, 8.36, 34.81], [-0.17, 8.07, 34.57], [-3.88, 8.48, 33.13], [1.47, 8.44, 32.87], [-2.49, 4.23, 33.31], [-1.19, 2.9, 33.08], [-1.49, 5.74, 33.02], [0.32, 10.33, 32.93], [-2.52, 9.8, 33.01]], "largest_force_eV_per_A": 0.065}, "notes_on_the_results": {"warnings": ["PbS's bare levels, and so the dipole, are those of its partly filled plane, and may be far from a real surface's. So may the line-up, where the crystals hardly bond.", "Spin–orbit coupling may close or invert PbS's gap, so its edges may be out by a few tenths of an eV.", "The joined cell has rearranged, moving an atom of S in PbS by 1.4 Å, and another search could end elsewhere.", "The comparison with measurements had no search of the whole zone, and took every spin–orbit shift from r²SCAN, so it doesn't test how the edges of PbS are found here."]}, "run_times": ["structure search with the learned potential PET-MAD and D3 (238 atoms): 829 s on 16 vCPUs (AMD EPYC).", "r²SCAN+rVV10 potentials and edges of a bulk crystal in our DFT code, 2 runs (2 to 7 atoms): 5 to 7 s each on 16 vCPUs (AMD EPYC).", "HSE06 band edges of a bulk crystal in our DFT code, 2 runs (2 to 7 atoms): 8 to 10 s each on 16 vCPUs (AMD EPYC).", "r²SCAN+rVV10 relaxation of a slab in our DFT code, 3 runs (84 to 238 atoms): 175 to 1,398 s each on 16 vCPUs (AMD EPYC, Intel Xeon).", "r²SCAN+rVV10 single point of a slab in our DFT code (238 atoms): 389 s on 60 vCPUs (Intel Xeon).", "r²SCAN+rVV10 single point of a slab in our DFT code, 2 runs (84 to 154 atoms): 51 to 131 s each on 16 vCPUs (AMD EPYC, Intel Xeon).", "HSE06 band edges of PbS, at listed points and over the zone, in our DFT code (2 atoms): 9 s on 16 vCPUs (AMD EPYC).", "HSE06 band edges of PbS over the zone, without and with spin–orbit coupling, each started from r²SCAN, in our DFT code (2 atoms): 54 s on 16 vCPUs (Intel Xeon).", "HSE06 band edges of InGaZnO₄, at listed points and over the zone, in our DFT code (7 atoms): 12 s on 16 vCPUs (AMD EPYC)."]}